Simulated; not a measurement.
{"formula": "Al2Se3", "space_group": "Imm2", "property": "band gap", "method": {"name": "HSE06, without phonons or spin–orbit coupling, but for the values that name the coupling", "program": "dft", "known_error": "In our tests on 150 semiconductors to which it gave 1 to 4 eV, HSE06 missed the measured gap by 0.3 eV on average, and was up to about 1 eV too narrow in ionic ones."}, "notes": ["Coordinates of k are in the reciprocal axes of the conventional cell."], "caution": "The crystal's structure or ground state is in some doubt; see the notes after the results.", "structure": {"cell": {"a": 3.834, "b": 11.582, "c": 5.579}, "sites": [["Al", "4d", 0, 0.1594, 0], ["Se", "2a", 0, 0, 0.25], ["Se", "4d", 0, 0.337, 0.2312]], "relaxed_in": "r²SCAN+rVV10", "starting_structure": "a guess, made by putting other elements into another crystal's structure, and relaxing or resizing it with learned potentials"}, "values": {"band_gap_eV": 2.38, "gap_type": "direct", "valence_top_at": "zone-boundary point k = (0, 1, 0)", "conduction_bottom_at": "zone-boundary point k = (0, 1, 0)", "least_direct_gap_eV": 2.38, "band_gap_with_spin_orbit_eV": 2.38}, "measured": ["Measured on Al2Se3 (defect wurtzite, P63mc): band gap 3.1 eV (300 K).", "Measured on Al2Se3 (wurtzite, P63mc): band gap 3.1 eV (298 K)."], "ground_state": {"method": "r²SCAN+rVV10", "program": "dft", "energy_above_hull_meV_per_atom": 9, "band_gap_eV": 1.9, "magnetic_order": "none"}, "notes_on_the_results": {"notes": ["Spin–orbit coupling doesn't change the gap in r²SCAN on this structure, and so is taken not to change HSE06's.", "The remaining notes are on the crystal's structure and ground state.", "The crystal lies 9 meV per atom above another structure of this formula, one built by analogy with a form of GaCrSe₃, in space group Pnma."]}, "run_times": {"this_property": ["HSE06 single point (5 atoms, 72 k-points): 9 s on 16 vCPUs (AMD EPYC).", "r²SCAN single point, 2 runs (5 atoms): 5 s (64 k-points) and 8 s (320 k-points) on 4 vCPUs (AMD EPYC).", "r²SCAN single point with band energies, 2 runs (5 atoms, 64 k-points): 7 s (bands at 19 k-points) and 11 s (bands at 96 k-points) on 4 vCPUs (AMD EPYC).", "r²SCAN+SOC single point with band energies (5 atoms, 64 k-points, with a search for the band edges over many further k-points): 13 s on 16 vCPUs (AMD EPYC).", "Together these used 7.9 vCPU-minutes.", "Of these, the runs added for a study of the band edges with spin–orbit coupling (methods run: r²SCAN, r²SCAN+SOC) used 5.5 vCPU-minutes.", "A calculation may also rest on runs that weren't added for it."]}}